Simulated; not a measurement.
{"title": "Ordered monolayers of R–OH (R = 1H,1H,2H,2H-perfluorodecyl) on bare β-Ga₂O₃(010), rebuilt into ridges", "method": "Plane-wave PAW DFT in VASP 6.6.1, at 0 K with no vibrations. rev-vdW-DF2 relaxed the structures, and r²SCAN+rVV10, optB88-vdW and BEEF-vdW are single points on those. The three vdW-DFs use VASP's recommended PAW datasets at 500 eV, and r²SCAN+rVV10 harder ones at 600 eV. The single points have real-space projectors, a dipole correction and on a metal a finer mesh of k-points than the relaxations. Smearing is Gaussian, of 0.15 eV on a metal and otherwise 0.03, and energies are extrapolated to none. At each density, rigid molecules with extended chains were packed from random starts, the learned potential PET-MAD-S with D3 relaxed and varied the best of those, and DFT relaxed the lowest few. The free molecule is the lowest of up to four conformers, with its chain extended. A second search on the potential began from the lowest arrangements of the heads and their protons that it had found with ethyl tails.", "known_errors": "This kind of calculation missed our marks against measured monolayers, each of which was compared at its measured density, or else at the one with the lowest energy per molecule. For 33 layers the change of work function was off by 0.5 to 0.6 eV (69 to 87%, by the functional), mostly too negative, which is about as poor as guessing one value. Only 8 of those were measured from a clean face, and there rev-vdW-DF2 was off by 0.4 eV (56%). The tilts of 22 were off by 23° (109%), mostly too large. The thicknesses of 13 were off by 18%, and the densities of 18 by 19%, both mostly too small. The energies are unchecked. A second, harder search of 55 random layers found a packing over 0.1 eV lower for 3 of them, by up to 0.3 eV (16%). It moved their changes of work function, which depend strongly on the packing, by about 0.14 eV (12%) on average, and by up to 1.6 eV. Finer k-points moved 16 layers' energies by at most 0.02 eV (0.3% on average). The layer is a perfect crystal with at most three molecules in its cell, on a perfect face. So small a cell can space the heads unevenly, which overstates a layer's crowding. A real layer has disordered chains, domains and pinholes, and may rebuild the face, as thiolates do on Cu, Ag and Au by binding adatoms. The search started from the stated form of the head, with acidic protons free to move, so another form may be lower. No barrier to forming the layer, or to its falling apart, was calculated. The energies leave out the entropy that a gas loses on binding, and any solvent, so they don't by themselves say which density forms. ", "face": {"name": "bare β-Ga₂O₃(010), rebuilt into ridges", "made": "The slab was cut from the bulk crystal, with 6 planes, of which the lowest 2 are held. Its back is bare and relaxed. A wide search with a learned potential then found this form, in which a quarter of the top plane's Ga, each with two O, have moved on top of the rest, in rows, so that no Ga on that side has only three O. In rev-vdW-DF2, in our DFT code and a larger cell, it's 0.9 eV per nm² lower than the relaxed cut. It keeps the lattice constants of r²SCAN+rVV10, and was relaxed again in each layer's own cell.", "caveat": "A layer may bind the face as it was cut so much more strongly as to undo this form, which the search didn't try."}, "molecule": {"formula": "C₁₀H₅F₁₇O", "smiles": "OCCC(F)(F)C(F)(F)C(F)(F)C(F)(F)C(F)(F)C(F)(F)C(F)(F)C(F)(F)F", "R": "1H,1H,2H,2H-perfluorodecyl"}, "equation": "R–OH → RO* + H*", "notation": "* marks what is on the face, and a negative energy is downhill from the clean face and the gas. The H* is on one of the face's anions. A tilt is from the face's normal, and the thickness runs from the clean face's highest atom to each molecule's highest, both other than H, and is averaged over the cell's molecules. The change of work function is that of the vacuum level over the face, against that under the slab. It leaves out band bending.", "layers": [{"molecules_per_nm²": 2.91, "area_per_molecule_Å²": 34.4, "molecules_in_the_cell": 2, "k_points": "2×3", "energy_of_the_equation_per_molecule_eV": {"rev-vdW-DF2": -2.21, "r²SCAN+rVV10": -2.71, "optB88-vdW": -2.7, "BEEF-vdW": -1.86}, "energy_per_area_in_rev-vdW-DF2_eV_per_nm²": -6.4, "change_of_work_function_eV": {"rev-vdW-DF2": -1.36, "r²SCAN+rVV10": -1.42, "optB88-vdW": -1.36, "BEEF-vdW": -1.34}, "tilt_of_each_tail_degrees": [29, 28], "thickness_Å": 11.0, "gauche_bonds_within_the_cell's_tails": 0, "each_molecule's_bonds_to_the_face_Å": ["O–Ga 1.92, O–Ga 2.08", "O–Ga 1.94, O–Ga 2.03"], "packings_relaxed_with_the_potential": 480, "DFT's_other_packings_above_it_eV_per_molecule": [0.06, 0.06, 0.09], "notes_on_the_results": {"doubts": ["One of the face's Ga has moved by 1.2 Å under the layer, and the values include that change of the face."]}}, {"molecules_per_nm²": 1.46, "area_per_molecule_Å²": 68.7, "molecules_in_the_cell": 1, "k_points": "2×3", "energy_of_the_equation_per_molecule_eV": {"rev-vdW-DF2": -2.65, "r²SCAN+rVV10": -3.24, "optB88-vdW": -3.21, "BEEF-vdW": -2.26}, "energy_per_area_in_rev-vdW-DF2_eV_per_nm²": -3.9, "change_of_work_function_eV": {"rev-vdW-DF2": -0.92, "r²SCAN+rVV10": -0.95, "optB88-vdW": -0.93, "BEEF-vdW": -0.93}, "tilt_of_each_tail_degrees": [69], "thickness_Å": 5.2, "gauche_bonds_within_the_cell's_tails": 0, "each_molecule's_bonds_to_the_face_Å": ["O–Ga 1.95, O–Ga 2.04"], "packings_relaxed_with_the_potential": 239, "DFT's_other_packings_above_it_eV_per_molecule": [0.08], "notes_on_the_results": {"doubts": ["One of the face's Ga has moved by 1.2 Å under the layer, and the values include that change of the face."]}}], "between_the_densities": {"molecules_per_nm²_with_the_lowest_energy_per_molecule": {"rev-vdW-DF2": 1.46, "r²SCAN+rVV10": 1.46, "optB88-vdW": 1.46, "BEEF-vdW": 1.46}, "one_density_is_within_0.05_eV_of_the_lowest_in_every_method": true, "energy_of_each_added_molecule_eV": {"from 1.46 to 2.91 per nm²": {"rev-vdW-DF2": -1.8, "r²SCAN+rVV10": -2.2, "optB88-vdW": -2.2, "BEEF-vdW": -1.5}}, "note": "An added molecule's energy is a small difference between two layers, which magnifies their errors several times."}, "structure_of_one_layer": {"molecules_per_nm²": 2.91, "cell_Å": [[2.884, 11.854, 0.0], [-5.797, 0.0, 0.0], [0.0, 0.0, 42.0]], "atoms_Å": ["Ga -2.88 7.38 1.37 held", "Ga -0.05 4.48 1.37 held", "Ga 1.46 10.06 1.40 held", "Ga -4.38 1.80 1.40 held", "O -1.26 7.88 1.00 held", "O -1.66 3.98 1.00 held", "O 1.37 8.22 1.04 held", "O -4.30 3.64 1.04 held", "O -4.34 0.07 1.01 held", "O 1.42 11.79 1.01 held", "Ga -1.46 0.98 2.49 held", "Ga -1.47 10.88 2.49 held", "Ga -2.79 4.06 2.47 held", "Ga -0.13 7.80 2.47 held", "O 0.07 2.01 2.72 held", "O -2.99 9.85 2.72 held", "O -2.98 2.07 2.68 held", "O 0.05 9.79 2.68 held", "O 0.10 5.85 2.57 held", "O -3.03 6.01 2.57 held", "Ga -2.91 6.95 4.19", "Ga -0.02 4.92 4.22", "Ga 1.54 9.94 4.26", "Ga -4.47 1.92 4.26", "O -1.27 7.78 4.14", "O -1.65 4.08 4.13", "O 1.31 7.98 4.15", "O -4.24 3.89 4.15", "O -1.44 11.86 4.13", "O -1.49 0.00 4.12", "Ga -1.48 1.00 5.67", "Ga -1.46 10.87 5.69", "Ga -2.82 4.01 5.69", "Ga -0.11 7.85 5.71", "O 0.07 2.00 5.74", "O -3.03 2.03 5.71", "O 0.10 9.84 5.71", "O 0.04 5.92 5.77", "O -2.96 5.93 5.73", "Ga -3.02 7.01 7.21", "Ga 0.13 4.91 7.30", "Ga 1.67 9.88 7.31", "Ga -4.62 2.00 7.31", "O -1.39 7.87 7.25", "O -1.51 3.98 7.21", "O -1.52 11.94 7.25", "Ga -1.84 3.07 8.75", "Ga -2.90 0.01 8.33", "Ga -1.35 6.07 9.81", "Ga -1.09 8.78 8.85", "O -4.18 3.83 7.17", "O 0.21 5.57 9.00", "O -3.02 6.14 8.85", "O 1.27 8.03 7.16", "O -3.00 9.87 5.74", "O -1.41 -0.03 7.24", "O -3.13 1.77 8.87", "O -1.94 4.25 10.31", "O 0.21 10.10 8.78", "O -1.11 7.77 10.38", "O -0.12 2.23 8.92", "C 0.22 1.88 10.28", "C 0.89 3.03 11.04", "C 0.51 3.02 12.50", "F 0.96 1.88 13.11", "F -0.90 3.02 12.65", "C 1.00 4.26 13.31", "F 0.52 5.38 12.67", "F 2.37 4.29 13.24", "C 0.56 4.32 14.81", "F -0.77 4.63 14.85", "F 0.75 3.10 15.38", "C 1.34 5.38 15.66", "F 2.58 4.89 15.94", "F 1.47 6.52 14.93", "C 0.64 5.73 17.02", "F -0.43 6.54 16.77", "F 0.19 4.57 17.59", "C 1.59 6.45 18.05", "F 2.44 5.52 18.58", "F 2.32 7.39 17.38", "C 0.83 7.15 19.22", "F -0.18 6.34 19.66", "F 0.29 8.31 18.75", "C 1.73 7.51 20.45", "F 1.05 8.34 21.26", "F 2.06 6.40 21.14", "F 2.86 8.13 20.04", "H -0.71 1.56 10.79", "H 0.89 1.02 10.27", "H 0.63 4.00 10.58", "H 1.98 2.94 10.99", "O -2.80 9.67 8.83", "C -3.02 10.43 10.03", "C -3.74 9.64 11.13", "C -4.31 10.63 12.12", "F -5.29 11.42 11.50", "F -3.32 11.52 12.53", "C -4.94 10.04 13.41", "F -4.07 9.11 13.91", "F -6.11 9.41 13.08", "C -5.22 11.09 14.54", "F -4.04 11.45 15.11", "F -5.78 12.20 13.97", "C -6.18 10.59 15.67", "F -7.45 10.62 15.20", "F -5.86 9.30 15.99", "C -6.07 11.47 16.97", "F -5.01 11.03 17.70", "F -5.87 12.77 16.62", "C -7.35 11.42 17.88", "F -8.29 12.25 17.34", "F -7.84 10.14 17.90", "C -7.08 11.86 19.36", "F -6.27 12.97 19.35", "F -6.45 10.85 20.01", "C -8.35 12.23 20.19", "F -7.98 12.43 21.47", "F -8.93 13.36 19.73", "F -9.25 11.22 20.14", "H -2.04 10.76 10.42", "H -3.59 11.33 9.76", "H -3.03 8.97 11.64", "H -4.57 9.04 10.73", "H -1.66 3.85 11.16", "H -3.96 5.91 9.16"]}, "run_times": ["rev-vdW-DF2 relaxation of a molecule in VASP, with the learned potential PET-MAD-S choosing the steps, 2 runs (33 atoms): 599 to 876 s each on 32 vCPUs (AMD EPYC).", "single points of a molecule in VASP, in rev-vdW-DF2, optB88-vdW, BEEF-vdW (33 atoms): 692 s on 32 vCPUs (AMD EPYC).", "single points of a molecule in VASP, in r²SCAN+rVV10 (33 atoms): 335 s on 32 vCPUs (AMD EPYC).", "search over packings with the learned potential PET-MAD-S and D3, 19 runs (78 to 126 atoms): 425 to 1,836 s each on 32 vCPUs (AMD EPYC, Intel Xeon).", "rev-vdW-DF2 relaxation in VASP, with the learned potential PET-MAD-S choosing the steps, 9 runs (60 to 126 atoms): 400 to 1,836 s each on 32 vCPUs (AMD EPYC, Intel Xeon).", "single points in VASP, in rev-vdW-DF2, optB88-vdW, BEEF-vdW, 3 runs (60 to 126 atoms): 980 to 1,629 s each on 32 vCPUs (AMD EPYC, Intel Xeon).", "single points in VASP, in r²SCAN+rVV10, 3 runs (60 to 126 atoms): 1,988 to 4,086 s each on 32 vCPUs (AMD EPYC).", "single points in VASP, in rev-vdW-DF2, with spin, 2 runs (93 to 126 atoms): 836 to 922 s each on 32 vCPUs (AMD EPYC, Intel Xeon).", "search over packings with the learned potential PET-MAD-S and D3, 19 runs (69 to 93 atoms): 197 to 854 s each on 16 vCPUs (AMD EPYC, Intel Xeon)."]}